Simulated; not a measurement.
{"series": "Adsorption of SiHx on hydroxylated anatase TiO₂(001), with 4.7 terminal OH per nm²", "what_changes": "the number of H", "about": "These values are gathered from the members' own records, and the series may have further members that aren't given here. A pair of members is compared in the methods that have both. The methods disagree on it if two put it in opposite orders, each by more than any stated margin, and it's otherwise too close to tell if one is within that margin. Signs are counted likewise. A percentage is null where the mean size is within the margin. Agreement between methods doesn't show that they're right.", "quantities": [{"quantity": "adsorption energy, in eV", "methods_and_checks": ["Plane-wave PAW DFT, with one adsorbate in a periodic slab's cell. A learned potential proposed the poses, r²SCAN+rVV10 relaxed the best, and the other functionals took its lowest structure, which they relaxed again on metals and left as it was elsewhere, so another form may be lower in them. Each value is for the lowest structure found in which the adsorbate stays whole, counted from the clean slab and the free adsorbate, and is negative for binding. A member that reacted in every start, or in effect in its lowest structure, is missing. Reactions weren't searched for and no barrier was calculated, so a member with no remark on a lower product may be only metastable too. Members can also differ in their cell, as each one's coverage shows, and unlike surfaces in their slab's thickness and in how fully they're ended."], "members": [{"member": "SiH2", "note": "0.8 per nm²; Si bonded to the surface's O at 1.62 Å, with 2 O–H bonds of the slab opened; this state may have a partly filled band, so its energy may depend more than usual on the coverage; its class is unchecked against measurements; its own record has a doubt", "r²SCAN+rVV10": -4.37, "rev-vdW-DF2": -4.02, "RPBE-D3": -3.79, "HSE06-D3": -3.8}, {"member": "SiH3", "note": "0.8 per nm²; Si bonded to the surface's O at 1.66 Å, with 1 O–H bond of the slab opened; this state may have a partly filled band, so its energy may depend more than usual on the coverage; its class is unchecked against measurements; its own record has a doubt", "r²SCAN+rVV10": -2.61, "rev-vdW-DF2": -2.6, "RPBE-D3": -2.43, "HSE06-D3": -2.47}, {"member": "SiH4", "note": "0.8 per nm²; no bond to the surface; its class is unchecked against measurements", "r²SCAN+rVV10": -0.26, "rev-vdW-DF2": -0.22, "RPBE-D3": -0.32, "HSE06-D3": -0.35, "ωB97M-V": -0.29}], "agreement": {"margin": 0.05, "all methods": {"on_each_member's_sign": {"agree": 3, "disagree": 0}, "on_each_pair's_order": {"agree": 3, "disagree": 0}}, "rev-vdW-DF2 against r²SCAN+rVV10": {"on_each_member's_sign": {"agree": 3, "disagree": 0}, "on_each_pair's_order": {"agree": 3, "disagree": 0}, "mean_difference": 0.133, "mean_absolute_difference_as_percent_of_the_mean_size": 5.5, "mean_absolute_difference_in_changes_between_members_as_percent_of_their_mean_size": 8.3}, "RPBE-D3 against r²SCAN+rVV10": {"on_each_member's_sign": {"agree": 3, "disagree": 0}, "on_each_pair's_order": {"agree": 3, "disagree": 0}, "mean_difference": 0.233, "mean_absolute_difference_as_percent_of_the_mean_size": 11.3, "mean_absolute_difference_in_changes_between_members_as_percent_of_their_mean_size": 15.6}, "HSE06-D3 against r²SCAN+rVV10": {"on_each_member's_sign": {"agree": 3, "disagree": 0}, "on_each_pair's_order": {"agree": 3, "disagree": 0}, "mean_difference": 0.207, "mean_absolute_difference_as_percent_of_the_mean_size": 11.0, "mean_absolute_difference_in_changes_between_members_as_percent_of_their_mean_size": 16.1}}}]}